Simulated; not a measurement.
{"film": "amorphous In₂O₃ (in cells of 150 atoms)", "defect": "an oxygen vacancy", "series": "Oxygen vacancies in amorphous In₂O₃ (in cells of 150 atoms), from site to site", "method": "Plane-wave PAW DFT in our DFT code, at the one k-point (¼, ¼, ¼) and at the film's own fixed lattice. r²SCAN found the structures, with the middle of a smooth cutoff at 330 eV in the searches and then at 540 eV. HSE06, DD-PBE0 and HISS are single points at those structures, at 510 eV. DD-PBE0 has 1/ε∞ = 0.238 of exact exchange, by the film's calculated ε∞, and HISS is a double range-separated hybrid. An even number of electrons was relaxed without spin, and then tested for a lower magnetic state in r²SCAN, but in the hybrids only at saddles with a narrow gap. \"HSE06, relaxed\" is no single point, but has each structure converged again in HSE06. At each charge DFT relaxed starting structures about the site, and for a full shell that stayed there a learned potential proposed more. The lowest form at the site was taken, which needn't be the lowest in the cell. Where hops were searched, it then settled, step by step, into any lower minimum that it reaches with its electrons kept, either over less than 0.2 eV or, if that minimum is no hop away, by a way no higher than its lowest hop. Values are for the settled form unless they say otherwise. A vacancy lies at that O site of the perfect film which is left over when all O are matched to those by the least movement, so it can move while trapped electrons stay on some of the same metals. An ionised one often settles at another site, and its main level then includes that move. Annealing, which wasn't done, would let an ionised one find lower sites and the glass close up further about it, and so raise its levels. Where no other start held two electrons, some moved metals or an O by 1 to 3 Å to make room for them, and how fast such a form arises is unknown. A hop moves an O or H by over 1.5 Å to another site, or changes what an H is bonded to. It keeps any trapped electrons at every minimum and saddle on its way, and in r²SCAN has a barrier back of at least 0.15 eV. Its barrier is r²SCAN's highest saddle over the start, with no zero-point energy or correction for images. Where it has several, those within 0.1 eV of that one were tested too, and some lower ones, as where its prefactor is large. Its rate adds the waiting time over any of them that lengthens the wait by a quarter or more in some method. An untested one may still be the slowest. A rate is along that one way, and counts no time in any minimum but the start. A hop's end may fall further. A single hop may be undone, so these aren't the activation energies of diffusion. Climbing-image nudged elastic bands (NEBs) ran towards the likeliest neighbouring minima. A saddle was sought at each hump, and any that converged was relaxed down both sides, until saddles, or NEBs with no hump, joined the two ends, or a few rounds had run. The lowest hops found are given, with each sort of end in turn. Rates are from harmonic transition-state theory with quantum modes and no thermal expansion, times Skodje and Truhlar's tunnelling factor for a parabolic barrier. A prefactor is one saddle's rate divided by exp(−barrier/kT), so it includes the zero-point energy, which the barrier leaves out. Every method's rate has r²SCAN's prefactor, in which any other mode within 15 cm⁻¹ of zero counts as 15. The modes are the whole cell's, at the lower cutoff. Structures and charges are r²SCAN's. A metal counts as bonded to O and to H within 2.65 and 2.45 Å for In. A bond to O is broken or made if it passes that by 0.15 Å on both sides. Coordinates are in Å from the O, the vacant site, the H or the middle of two H.", "film's_making": "The film is modelled by 6 cubic and periodic cells of 150 atoms, with no surface and no hydrogen of their own. They're fully oxidised (In at +3), so no cation dopes them, and they have no carriers. A learned potential cooled each from a melt, at 30 K/ps from 1,900 to 700 K, at no pressure. 6 more of this film's cells were dropped for beginning to crystallise. r²SCAN relaxed the cells to zero pressure, though a cube keeps a shear stress, mostly of 1 to 2 GPa, and aged them: it put a vacancy (neutral, and +2) or a proton at each O, or a hydride beside each metal atom, relaxed, undid that and relaxed again, and kept forms that were over 0.04 eV lower with no O–O or metal–metal bond. A wider search can still find lower ones. A sputtered or ALD film isn't made so, and its structure may differ.", "known_errors": "A random sample of defects was repeated, across some tens of amorphous oxides of In or Sn with various other cations. At the same structures, 55 r²SCAN barriers differed in VASP by 0.04 eV (root mean square; 5% of their mean). Against the RPA at the same structures, 227 barriers differed by 14% of their mean in r²SCAN, 8% in HSE06, 7% in DD-PBE0 and 18% in HISS (root mean squares). On average r²SCAN's were 7% lower, and HISS's 7% higher. The following tests are of the same methods in amorphous In–Ga–Zn oxides, and not in this film. At 34 sites r²SCAN's search was repeated with twice the effort and another seed. Of their 50 lowest barriers, 37 stayed within 0.05 eV. The rest moved by a median of 24%, and three several-fold, mostly as the defect began in another form. At the full cutoff and with opposite finite differences, 12 hops' r²SCAN prefactors moved by 0.08 of a decade (root mean square; 20%), but the harmonic approximation itself wasn't tested. Converged again in cells eight times as large, in r²SCAN at the lower cutoff, 61 barriers moved by 0.10 eV (root mean square; 12% of their mean), and most where the defect rearranges the film widely. Nine more had saddles whose filled level lay over r²SCAN's conduction edge or within 0.3 eV of it, and at least four of those ionised. Even with their electrons kept at the defect, the nine fell by 25% on average (17% in HSE06 at those structures), and two by over 75%. ", "lab_check": "Nothing that this method gives for defects in this film has been checked against measurements. Against six measured amorphous oxides with Sn or Mg, HSE06's gaps were on average 31% too narrow, and HISS's and DD-PBE0's 12 and 15% off (root mean squares). What follows is of the same method in oxides of In, Ga and Zn alone. We found no measured barrier or rate that is known to be this defect's, so these values are unchecked. Models of films' anneals and transistors' drift that were built on like calculations have missed their tests against measurements.", "cell": {"atoms": "In60 O90", "side_Å": 12.49, "film's_density_g/cm³": 7.01}, "site": "cell 1, site 113 (In4), an O that was chosen at random, apart from its cell's others", "charges": [{"charge": "+2", "start": {"vacant_O_site_in_the_perfect_film,_which_isn't_the_chosen_one": {"its_metals_(and_how_many_O_each_has)": "In at 2.04 Å (6 O), In at 2.09 Å (6 O), In at 2.11 Å (6 O)", "Bader_charge_e": -1.26, "electron's_potential_energy_over_the_mean_at_O_eV": 0.57}}, "search": "28 relaxations at neighbouring places, 76 NEBs and 76 saddles", "hops": [{"hop": "the vacancy moves", "saddles_on_the_way": 1, "at_the_highest": "a rearrangement on the way", "film's_change": {"furthest_move": "O by 2.41 Å", "move_over_0.5_Å": "4 O", "bonds_broken": "6 In–O", "bonds_made": "4 In–O"}, "saddle": {"its_unstable_mode_moves_most": "In", "moving_O's_metals": "In at 2.16 Å (5 O), In at 2.20 Å (6 O), In at 2.31 Å (6 O), In at 2.45 Å (6 O)", "atoms_within_3.5_Å_of_the_moving_O_xyz": "O 0.00 0.00 0.00; In -2.09 0.55 -0.02; In 0.00 -1.25 1.81; In 0.01 -1.12 -2.02; In 1.08 2.10 -0.66; O 1.02 0.76 -2.29; O -2.05 -0.79 1.73; O -2.20 -0.85 -1.52; O 2.80 1.12 0.02; O 2.10 -0.94 1.96; In 2.87 -1.06 -0.10; O -0.39 0.70 3.18", "imaginary_wavenumber_cm⁻¹": 35}, "end": {"metals_about_the_emptied_site": "In3"}, "end_over_the_start_eV": {"r²SCAN": 0.06, "HSE06": 0.05, "DD-PBE0": 0.04, "HISS": 0.01, "HSE06, relaxed": 0.06}, "barrier_eV": {"r²SCAN": 0.22, "HSE06": 0.25, "DD-PBE0": 0.25, "HISS": 0.31, "HSE06, relaxed": 0.28}, "barrier's_range_across_methods": {"eV": 0.09, "percent_of_their_mean": 33}, "zero-point_change_eV": -0.01, "rates": {"100 °C": {"prefactor_THz": 0.52, "log10_of_the_rate_per_second": {"r²SCAN": 8.7, "HSE06": 8.4, "DD-PBE0": 8.4, "HISS": 7.6, "HSE06, relaxed": 7.9}, "range_in_decades": 1.2}, "250 °C": {"prefactor_THz": 0.5, "log10_of_the_rate_per_second": {"r²SCAN": 9.6, "HSE06": 9.3, "DD-PBE0": 9.3, "HISS": 8.7, "HSE06, relaxed": 9.0}, "range_in_decades": 0.8}, "400 °C": {"prefactor_THz": 0.5, "log10_of_the_rate_per_second": {"r²SCAN": 10.0, "HSE06": 9.8, "DD-PBE0": 9.8, "HISS": 9.4, "HSE06, relaxed": 9.6}, "range_in_decades": 0.6}}}, {"hop": "the vacancy moves", "saddles_on_the_way": 1, "film's_change": {"furthest_move": "O by 2.36 Å", "move_over_0.5_Å": "3 O", "bonds_broken": "6 In–O", "bonds_made": "4 In–O"}, "saddle": {"its_unstable_mode_moves_most": "O", "moving_O's_metals": "In at 2.07 Å (5 O), In at 2.15 Å (5 O), In at 2.48 Å (5 O), In at 2.60 Å (6 O)", "atoms_within_3.5_Å_of_the_moving_O_xyz": "O 0.00 0.00 0.00; In 1.86 -0.56 0.71; In -1.97 -0.37 -0.76; In 0.59 -0.16 -2.40; In -1.10 -0.36 2.33; O 2.27 -0.82 -1.45; O -2.57 0.40 1.06; O -1.24 2.54 -0.04; O -0.96 -1.55 -2.16; O 0.97 -0.08 2.73; In 0.75 2.89 0.12; O -0.27 1.64 -2.95; O 2.09 -2.66 0.54", "imaginary_wavenumber_cm⁻¹": 115}, "end": {"metals_about_the_emptied_site": "In4"}, "end_over_the_start_eV": {"r²SCAN": 0.61, "HSE06": 0.45, "DD-PBE0": 0.46, "HISS": 0.31, "HSE06, relaxed": 0.47}, "barrier_eV": {"r²SCAN": 0.78, "HSE06": 0.61, "DD-PBE0": 0.63, "HISS": 0.49, "HSE06, relaxed": 0.64}, "barrier's_range_across_methods": {"eV": 0.28, "percent_of_their_mean": 45}, "zero-point_change_eV": 0.05, "rates": {"100 °C": {"prefactor_THz": 0.078, "log10_of_the_rate_per_second": {"r²SCAN": 0.4, "HSE06": 2.6, "DD-PBE0": 2.4, "HISS": 4.2, "HSE06, relaxed": 2.3}, "range_in_decades": 3.8}, "250 °C": {"prefactor_THz": 0.1, "log10_of_the_rate_per_second": {"r²SCAN": 3.5, "HSE06": 5.1, "DD-PBE0": 5.0, "HISS": 6.3, "HSE06, relaxed": 4.9}, "range_in_decades": 2.7}, "400 °C": {"prefactor_THz": 0.11, "log10_of_the_rate_per_second": {"r²SCAN": 5.2, "HSE06": 6.4, "DD-PBE0": 6.4, "HISS": 7.4, "HSE06, relaxed": 6.3}, "range_in_decades": 2.1}}}, {"hop": "the vacancy moves", "saddles_on_the_way": 1, "film's_change": {"furthest_move": "O by 2.51 Å", "move_over_0.5_Å": "2 O", "bonds_broken": "4 In–O", "bonds_made": "3 In–O"}, "saddle": {"its_unstable_mode_moves_most": "O", "moving_O's_metals": "In at 2.08 Å (6 O), In at 2.18 Å (6 O)", "atoms_within_3.5_Å_of_the_moving_O_xyz": "O 0.00 0.00 0.00; In 0.58 -1.64 -1.14; In 0.26 1.60 1.46; O 2.54 -0.32 -1.07; In 0.18 1.24 -2.48; O -0.90 -0.63 -2.76; O -1.83 1.93 1.35; O 0.65 -0.04 2.94; In -2.01 -2.14 0.81; In 1.27 -1.95 2.02; O -1.82 1.86 -1.81; O -3.19 -0.67 -0.08; O -1.11 -3.00 -0.95; O 2.37 1.85 1.59; O 1.92 -2.84 0.22", "imaginary_wavenumber_cm⁻¹": 178}, "end": {"metals_about_the_emptied_site": "In4"}, "end_over_the_start_eV": {"r²SCAN": 0.64, "HSE06": 0.64, "DD-PBE0": 0.64, "HISS": 0.65, "HSE06, relaxed": 0.66}, "barrier_eV": {"r²SCAN": 1.1, "HSE06": 1.21, "DD-PBE0": 1.19, "HISS": 1.36, "HSE06, relaxed": 1.21}, "barrier's_range_across_methods": {"eV": 0.26, "percent_of_their_mean": 21}, "zero-point_change_eV": -0.03, "rates": {"100 °C": {"prefactor_THz": 5.1, "log10_of_the_rate_per_second": {"r²SCAN": -2.1, "HSE06": -3.6, "DD-PBE0": -3.4, "HISS": -5.6, "HSE06, relaxed": -3.7}, "range_in_decades": 3.5}, "250 °C": {"prefactor_THz": 4.5, "log10_of_the_rate_per_second": {"r²SCAN": 2.1, "HSE06": 1.0, "DD-PBE0": 1.1, "HISS": -0.4, "HSE06, relaxed": 1.0}, "range_in_decades": 2.5}, "400 °C": {"prefactor_THz": 4.3, "log10_of_the_rate_per_second": {"r²SCAN": 4.4, "HSE06": 3.6, "DD-PBE0": 3.7, "HISS": 2.5, "HSE06, relaxed": 3.6}, "range_in_decades": 1.9}}}]}, {"charge": "0", "start": {"vacant_O_site_in_the_perfect_film": {"its_metals_(and_how_many_O_each_has)": "In at 2.15 Å (5 O), In at 2.15 Å (5 O), In at 2.19 Å (6 O), In at 2.48 Å (6 O)", "Bader_charge_e": -1.27, "electron's_potential_energy_over_the_mean_at_O_eV": -0.21}, "trapped_electrons": {"of_the_highest_filled_level": "In with 4 O has 18% (and gains 0.57 e), In with 4 O has 11% (and gains 0.36 e)", "closest_of_those_metals": "In–In at 3.15 Å, against 3.44 in the perfect film"}}, "search": "14 relaxations at neighbouring places, 8 NEBs and 10 saddles", "ionising": "It can give electrons to the conduction band. In r²SCAN the lowest such way found has its top 0.05 eV over the start. That is only an upper bound, and has no rate, since the band lies well over its true edge at this k-point.", "hops": "None with a converged saddle and its electrons trapped all the way was found within about 3.5 eV, which doesn't show that there is none.", "notes": ["The search went on past any minimum in which its electrons stayed on the same two metals, or in the same lone pair of a Sn, Sb or Ge, and counted that as its own site."]}], "note_on_the_runs": "A run of rough relaxations has up to four, with the time of all and the steps of the longest.", "run_times": ["rough r²SCAN relaxations of a search, in our DFT code, 15 runs (149 atoms): 159 to 766 s each on 4 vCPUs (AMD EPYC, Intel Xeon).", "rough r²SCAN bands, with their saddles and descents, in our DFT code, 84 runs (149 atoms): 137 to 3,939 s each on 4 vCPUs (AMD EPYC, Intel Xeon).", "r²SCAN saddle search and single point, in our DFT code, 4 runs (149 atoms): 153 to 709 s each on 8 vCPUs (AMD EPYC, Intel Xeon).", "single points in HSE06, DD-PBE0, HISS, with the search for lower states, in our DFT code, 6 runs (149 atoms): 32 to 48 s each on one H100.", "HSE06 saddle search and single point, in our DFT code, 3 runs (149 atoms): 28 to 36 s each on one H100.", "r²SCAN relaxation and single point, in our DFT code, 3 runs (149 atoms): 110 to 379 s each on 8 vCPUs (AMD EPYC, Intel Xeon).", "HSE06 relaxation and single point, in our DFT code, 3 runs (149 atoms): 21 to 24 s each on one H100.", "the whole cell's rough r²SCAN force constants, by finite differences, in our DFT code, 4 runs (149 atoms): 139 to 157 s each on one H100."]}